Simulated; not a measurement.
{"material": "I4₁/amd SrCu₂O₂(100) on P-3m1 HfS₂(0001)", "family": "junctions of semiconductors and insulators", "design": {"substrate": "HfS2", "film": "SrCu2O2", "fit": 1}, "method": "One abrupt interface between two stoichiometric slabs in vacuum, at 0 K, with the film strained to the substrate. Indices are on the axes of each space group's standard setting. Each crystal was relaxed beforehand in r²SCAN+rVV10 in VASP. The learned potential PET-MAD ranked its faces and endings, and with D3 chose the arrangement, and but for magnetic metals and some other magnets set the film's thinning and inner displacements and each slab's far face, which DFT holds as they are. r²SCAN+rVV10 in our DFT code (PAW, 480 eV, dipole correction) relaxed up to 6 Å on each side of the interface, and the same atoms of each slab alone, for up to three pairs of endings. The values are those of the pair with the highest work of separation less the cost of its two cuts, which is the potential's less what the bare slabs gain in DFT. Band edges are those of the unstrained bulk crystals in HSE06, plus any spin–orbit shift from r²SCAN in VASP, lined up by the atoms' potentials in each slab's middle, and followed to the interface along any field there.", "check_against_measurements": {"summary": "The valence offsets were compared with published measurements on 103 pairs, whatever face was measured, and the conduction offsets on 40, many of them derived from measured gaps. They were 0.91 and 0.93 eV off (root mean square). Half of the valence offsets were within 0.38 eV, but 19 missed by over 1 eV, and the worst by 3.9 eV. Sorted afterwards, those with a face that is said to be made neutral by a partly filled plane, or with a warning of a field, did no better than predicting no change, and those with a gap of over 6 eV were about 1.2 eV off. The work and the dipole are unchecked. About a fifth of the library was added after this comparison: most of its magnets, ordered alloys and semimetals, every crystal of over 24 atoms, and those with Pr, Nd or a noble gas.", "properties": {"valence offset": {"bar": "missed, with a mean error in a change of 0.92 eV, against a bar of 0.35 and 1.76 for predicting no change", "least_change_taken_as_resolved": "0.95 eV"}, "conduction offset": {"bar": "missed, with a mean error in a change of 0.70 eV, against a bar of 0.35 and 1.42 for predicting no change", "least_change_taken_as_resolved": "0.95 eV"}}}, "known_limit": "Our DFT code often warns that a k-mesh, which is shifted off Γ, lacks the crystal's symmetry. For 107 bulk crystals with that warning, the HSE06 gaps were within 0.1 eV of VASP's. Its effect on the slabs is untested.", "warnings": ["Nothing tests how far the two crystals would react in time, or whether this interface could be grown. Other faces, endings or oxygen contents can give very different values."], "caution": "Some of these results are doubtful; see the notes after them.", "substrate": {"formula": "HfS2", "space_group": "P-3m1", "lattice_lengths_A": [3.63, 3.63, 5.885], "face": "(0001)", "cells_in_the_ending": 1, "outer_planes_before_relaxing": "S, Hf at 1.4 Å, S at 2.9 Å", "on_the_relaxed_bare_face": "each element's outermost atom lies at a depth of 0.0 Å for S and 1.4 Å for Hf", "hse06_gap_eV": 1.85, "r2scan_rvv10_gap_without_spin_orbit_coupling_eV": 1.33, "spin_orbit_coupling_included": true, "bare_ionisation_energy_eV": 6.81, "bare_electron_affinity_eV": 4.96}, "film": {"formula": "SrCu2O2", "space_group": "I4_1/amd", "lattice_lengths_A": [5.418, 5.418, 9.833], "face": "(100)", "cells_in_the_ending": 1, "outer_planes_before_relaxing": "Cu, Sr₂Cu₂O₄ at 1.4 Å, Cu₂ at 2.7 Å (the cut goes through a plane of Cu₂, and leaves it partly filled, with Cu)", "on_the_relaxed_bare_face": "each element's outermost atom lies at a depth of 0.0 Å for Cu, 0.4 Å for O and 0.5 Å for Sr", "note": "The lattice lengths are the unstrained crystal's, and the bare levels the strained film's.", "hse06_gap_eV": 3.09, "r2scan_rvv10_gap_without_spin_orbit_coupling_eV": 2.03, "spin_orbit_coupling_included": true, "bare_ionisation_energy_eV": 4.75, "bare_electron_affinity_eV": 1.66}, "fit": "2 cells of SrCu₂O₂(100) on 9 of HfS₂(0001), with [011] along [11-20], in 102.7 Å² and 248 atoms; the film is strained by +0.5% and −4.1% in the plane and +3.2% along its normal", "values": {"valence_offset_eV": 0.66, "conduction_offset_eV": 1.91, "work_of_separation_J_per_m2": 0.72, "shortest_distance_across_A": 2.19, "interface_dipole_eV": -1.4, "alignment": "staggered (type II), with the lower conduction edge in HfS₂ and the higher valence edge in SrCu₂O₂"}, "standard_errors": {}, "definitions": {"valence_offset_eV": "The film's valence edge less the substrate's.", "conduction_offset_eV": "The film's conduction edge less the substrate's.", "work_of_separation_J_per_m2": "The energy to part the interface into two relaxed slabs, with the film still strained.", "shortest_distance_across_A": "The shortest distance between an atom of the substrate and one of the film.", "interface_dipole_eV": "How far joining raises the film's levels against the substrate's, from where a common vacuum level puts them."}, "search": ["the learned potential PET-MAD, with D3's dispersion, relaxed 32 placings, and has a work of separation of 0.96 J/m² for this one", "HfS₂ ends, before relaxing and in one cell of its face, in S, Hf at 1.4 Å, S at 2.9 Å", "SrCu₂O₂ ends, before relaxing and in one cell of its face, in Cu, Sr₂Cu₂O₄ at 1.4 Å, Cu₂ at 2.7 Å (the cut goes through a plane of Cu₂, and leaves it partly filled, with Cu)"], "other_endings": [], "bonding": "shortest distance across 2.19 Å (Cu–S, the film's atom first); contacts within 1.17 times their covalent radii and 0.7 Å of both atoms' shortest: Cu–S 1.9 per nm² at 2.19 Å, Sr–S 7.8 per nm² at 3.17–3.39 Å", "structure": {"cell_A": [[10.889, 0.0, 0.0], [-5.445, 9.431, 0.0], [0.0, 0.0, 56.0]], "symbols": "S Hf S S Hf S S Hf S S Hf S S Hf S S Hf S S Hf S S Hf S S Hf S S Hf S S Hf S S Hf S S Hf S S Hf S S Hf S S Hf S S Hf S S Hf S S Hf S S Hf S S Hf S S Hf S S Hf S S Hf S S Hf S S Hf S S Hf S S Hf S S Hf S S Hf S S Hf S S Hf S S Hf S S Hf S S Hf S S Hf S Cu Sr Sr Cu Cu O O O O Cu Cu Sr Sr Cu Cu O O O O Cu Cu Sr Sr Cu Cu O O O O Cu Cu Sr Sr Cu Cu O O O O Cu Cu Sr Sr Cu Cu O O O O Cu Cu Sr Sr Cu Cu O O O O Cu Cu Sr Sr Cu Cu O O O O Cu Cu Sr Sr Cu Cu O O O O Cu Cu Sr Sr Cu Cu O O O O Cu Cu Sr Sr Cu Cu O O O O Cu Cu Sr Sr Cu Cu O O O O Cu Cu Sr Sr Cu Cu O O O O Cu Cu Sr Sr Cu Cu O O O O Cu Cu Sr Sr Cu Cu O O O O Cu", "substrate_atoms": 108, "positions_from_the_learned_potential_A": [[1.81, 1.04, 7.57], [5.44, 9.42, 9.0], [-0.0, 2.09, 10.44], [1.81, 1.05, 13.45], [0.0, 0.0, 14.88], [-0.0, 2.1, 16.32], [1.81, 1.05, 19.33], [0.0, 0.0, 20.77], [-0.0, 2.1, 22.2], [1.79, 1.07, 25.13], [0.02, 0.03, 26.59], [0.01, 2.13, 28.05], [-0.0, 4.18, 7.57], [9.07, 3.13, 9.0], [-1.82, 5.23, 10.44], [-0.0, 4.19, 13.45], [-1.81, 3.14, 14.88], [-1.81, 5.24, 16.32], [-0.0, 4.19, 19.33], [-1.81, 3.14, 20.77], [-1.81, 5.24, 22.2], [-0.02, 4.21, 25.15], [-1.82, 3.17, 26.62], [-1.8, 5.27, 28.05], [-1.82, 7.33, 7.57], [7.25, 6.27, 9.0], [-3.63, 8.38, 10.44], [-1.81, 7.33, 13.45], [-3.63, 6.29, 14.88], [-3.63, 8.38, 16.32], [-1.81, 7.33, 19.33], [-3.63, 6.29, 20.77], [-3.63, 8.38, 22.2], [-1.82, 7.34, 25.13], [-3.62, 6.33, 26.59], [-3.62, 8.41, 28.05], [5.44, 1.04, 7.57], [-1.82, 9.42, 9.0], [3.63, 2.09, 10.44], [5.44, 1.05, 13.45], [3.63, 0.0, 14.88], [3.63, 2.1, 16.32], [5.44, 1.05, 19.33], [3.63, 0.0, 20.77], [3.63, 2.1, 22.2], [5.44, 1.07, 25.14], [3.59, 0.01, 26.52], [3.61, 2.1, 28.02], [3.63, 4.18, 7.57], [1.81, 3.13, 9.0], [1.81, 5.23, 10.44], [3.63, 4.19, 13.45], [1.81, 3.14, 14.88], [1.81, 5.24, 16.32], [3.63, 4.19, 19.33], [1.81, 3.14, 20.77], [1.81, 5.24, 22.2], [3.64, 4.22, 25.15], [1.8, 3.17, 26.54], [1.81, 5.26, 28.03], [1.81, 7.33, 7.57], [-0.01, 6.27, 9.0], [-0.0, 8.38, 10.44], [1.81, 7.33, 13.45], [-0.0, 6.29, 14.88], [-0.0, 8.38, 16.32], [1.81, 7.33, 19.33], [-0.0, 6.29, 20.77], [-0.0, 8.38, 22.2], [1.82, 7.36, 25.15], [-0.01, 6.3, 26.54], [-0.03, 8.41, 28.02], [9.07, 1.04, 7.57], [1.81, 9.42, 9.0], [7.26, 2.09, 10.44], [9.07, 1.05, 13.45], [7.26, 0.0, 14.88], [7.26, 2.1, 16.32], [9.07, 1.05, 19.33], [7.26, 0.0, 20.77], [7.26, 2.1, 22.2], [9.08, 1.08, 25.18], [7.26, 0.04, 26.56], [7.24, 2.11, 28.06], [7.26, 4.18, 7.57], [5.44, 3.13, 9.0], [5.44, 5.23, 10.44], [7.26, 4.19, 13.45], [5.44, 3.14, 14.88], [5.44, 5.24, 16.32], [7.26, 4.19, 19.33], [5.44, 3.14, 20.77], [5.44, 5.24, 22.2], [7.27, 4.22, 25.18], [5.46, 3.16, 26.56], [5.45, 5.27, 28.06], [5.44, 7.33, 7.57], [3.62, 6.27, 9.0], [3.63, 8.38, 10.44], [5.44, 7.33, 13.45], [3.63, 6.29, 14.88], [3.63, 8.38, 16.32], [5.44, 7.33, 19.33], [3.63, 6.29, 20.77], [3.63, 8.38, 22.2], [5.44, 7.35, 25.18], [3.62, 6.3, 26.57], [3.64, 8.41, 28.06], [5.49, 4.28, 48.43], [2.6, 5.75, 47.82], [1.85, 2.18, 47.91], [9.1, 1.67, 47.79], [7.76, 3.96, 47.79], [3.94, 3.36, 47.96], [0.59, 4.55, 47.91], [4.67, 6.92, 47.61], [-2.84, 5.73, 47.58], [-0.43, 3.99, 46.55], [1.9, 8.48, 46.24], [-0.2, 0.98, 45.05], [4.61, 6.9, 45.03], [0.83, 6.29, 45.07], [2.2, 3.94, 45.07], [-1.48, 3.4, 45.15], [5.87, 4.48, 45.05], [1.84, 2.16, 44.94], [2.56, 5.72, 45.12], [2.19, 8.66, 43.62], [-0.51, 3.94, 43.71], [2.5, 5.69, 42.26], [-0.9, 6.87, 42.26], [8.97, 1.56, 42.26], [7.61, 3.91, 42.26], [3.85, 3.39, 42.26], [0.47, 4.45, 42.26], [4.53, 6.86, 42.26], [-2.93, 5.69, 42.27], [-0.57, 3.91, 40.87], [4.88, 3.92, 40.86], [-0.23, 0.97, 39.47], [4.54, 6.87, 39.47], [0.8, 6.27, 39.47], [2.17, 3.91, 39.47], [-1.6, 3.39, 39.47], [5.91, 4.45, 39.47], [1.81, 2.14, 39.47], [2.51, 5.69, 39.47], [4.87, 3.91, 38.08], [-0.57, 3.92, 38.07], [2.5, 5.69, 36.67], [1.82, 2.15, 36.67], [8.97, 1.56, 36.67], [7.61, 3.91, 36.67], [3.85, 3.39, 36.67], [0.47, 4.45, 36.67], [4.53, 6.86, 36.67], [-2.93, 5.69, 36.68], [-0.53, 3.93, 35.24], [4.87, 3.93, 35.27], [-0.17, 1.0, 33.8], [4.59, 6.89, 33.88], [0.82, 6.28, 33.87], [2.18, 3.92, 33.86], [-1.52, 3.4, 33.81], [5.88, 4.48, 33.88], [1.85, 2.16, 34.13], [2.54, 5.7, 33.79], [4.83, 3.84, 32.52], [-0.43, 3.95, 32.43], [2.51, 5.7, 31.11], [1.77, 2.14, 30.68], [8.97, 1.5, 31.12], [7.59, 3.91, 31.12], [3.95, 3.33, 31.0], [0.59, 4.37, 31.05], [4.6, 6.85, 31.38], [-2.89, 5.67, 31.32], [5.22, 4.32, 30.0], [2.77, 8.99, 48.43], [5.32, 1.03, 47.82], [-0.88, 6.89, 47.91], [6.38, 6.38, 47.79], [5.04, 8.68, 47.79], [1.22, 8.07, 47.96], [-2.13, 9.27, 47.91], [7.39, 2.21, 47.61], [-0.12, 1.01, 47.58], [-3.15, 8.71, 46.55], [4.62, 3.76, 46.24], [-2.92, 5.7, 45.05], [7.33, 2.19, 45.03], [3.56, 1.57, 45.07], [-0.52, 8.65, 45.07], [-4.2, 8.12, 45.15], [3.15, 9.19, 45.05], [-0.88, 6.88, 44.94], [5.28, 1.0, 45.12], [4.91, 3.95, 43.62], [-3.23, 8.65, 43.71], [5.22, 0.97, 42.26], [1.82, 2.15, 42.26], [6.24, 6.27, 42.26], [4.89, 8.63, 42.26], [1.13, 8.1, 42.26], [-2.25, 9.16, 42.26], [7.25, 2.14, 42.26], [-0.21, 0.97, 42.27], [-3.3, 8.63, 40.87], [2.16, 8.63, 40.86], [-2.95, 5.69, 39.47], [7.27, 2.15, 39.47], [3.52, 1.56, 39.47], [-0.55, 8.63, 39.47], [-4.32, 8.1, 39.47], [3.19, 9.16, 39.47], [-0.91, 6.86, 39.47], [5.23, 0.97, 39.47], [2.15, 8.63, 38.08], [-3.29, 8.63, 38.07], [5.22, 0.97, 36.67], [-0.9, 6.87, 36.67], [6.24, 6.27, 36.67], [4.89, 8.63, 36.67], [1.13, 8.1, 36.67], [-2.25, 9.16, 36.67], [7.25, 2.14, 36.67], [-0.21, 0.97, 36.68], [-3.24, 8.65, 35.22], [2.15, 8.64, 35.27], [-2.88, 5.69, 33.8], [7.28, 2.16, 33.84], [3.55, 1.57, 33.91], [-0.53, 8.65, 33.91], [-4.21, 8.13, 33.79], [3.16, 9.2, 33.88], [-0.87, 6.88, 34.13], [5.26, 0.99, 34.11], [2.07, 8.6, 32.51], [-3.09, 8.73, 32.45], [5.32, 1.04, 30.6], [-1.0, 6.93, 30.68], [6.3, 6.28, 31.16], [4.94, 8.62, 31.16], [1.21, 8.05, 31.0], [-2.04, 9.23, 31.09], [7.29, 2.13, 31.37], [-0.19, 0.96, 31.32], [2.7, 8.71, 30.0]], "relaxed_positions_A": [[1.81, 1.04, 7.57], [5.44, 9.42, 9.0], [-0.0, 2.09, 10.44], [1.81, 1.05, 13.45], [0.0, 0.0, 14.88], [0.0, 2.1, 16.32], [1.81, 1.05, 19.33], [0.0, 0.0, 20.77], [0.0, 2.1, 22.2], [1.79, 1.06, 25.16], [-0.0, 0.01, 26.63], [-0.01, 2.13, 28.09], [-0.0, 4.18, 7.57], [9.07, 3.13, 9.0], [-1.82, 5.23, 10.44], [0.0, 4.19, 13.45], [-1.81, 3.14, 14.88], [-1.81, 5.24, 16.32], [0.0, 4.19, 19.33], [-1.81, 3.14, 20.77], [-1.81, 5.24, 22.2], [-0.02, 4.2, 25.18], [-1.84, 3.16, 26.63], [-1.82, 5.26, 28.09], [-1.82, 7.33, 7.57], [7.25, 6.27, 9.0], [-3.63, 8.38, 10.44], [-1.81, 7.33, 13.45], [-3.63, 6.29, 14.88], [-3.63, 8.38, 16.32], [-1.81, 7.33, 19.33], [-3.63, 6.29, 20.77], [-3.63, 8.38, 22.2], [-1.83, 7.33, 25.16], [-3.64, 6.32, 26.64], [-3.64, 8.41, 28.09], [5.44, 1.04, 7.57], [-1.82, 9.42, 9.0], [3.63, 2.09, 10.44], [5.44, 1.05, 13.45], [3.63, 0.0, 14.88], [3.63, 2.1, 16.32], [5.44, 1.05, 19.33], [3.63, 0.0, 20.77], [3.63, 2.1, 22.2], [5.43, 1.06, 25.16], [3.58, -0.0, 26.56], [3.6, 2.09, 28.05], [3.63, 4.18, 7.57], [1.81, 3.13, 9.0], [1.81, 5.23, 10.44], [3.63, 4.19, 13.45], [1.81, 3.14, 14.88], [1.81, 5.24, 16.32], [3.63, 4.19, 19.33], [1.81, 3.14, 20.77], [1.81, 5.24, 22.2], [3.62, 4.21, 25.18], [1.79, 3.16, 26.58], [1.79, 5.25, 28.07], [1.81, 7.33, 7.57], [-0.01, 6.27, 9.0], [-0.0, 8.38, 10.44], [1.81, 7.33, 13.45], [0.0, 6.29, 14.88], [0.0, 8.38, 16.32], [1.81, 7.33, 19.33], [0.0, 6.29, 20.77], [0.0, 8.38, 22.2], [1.81, 7.34, 25.18], [-0.02, 6.3, 26.59], [-0.04, 8.41, 28.05], [9.07, 1.04, 7.57], [1.81, 9.42, 9.0], [7.26, 2.09, 10.44], [9.07, 1.05, 13.45], [7.26, 0.0, 14.88], [7.26, 2.1, 16.32], [9.07, 1.05, 19.33], [7.26, 0.0, 20.77], [7.26, 2.1, 22.2], [9.08, 1.07, 25.19], [7.25, 0.03, 26.58], [7.23, 2.11, 28.07], [7.26, 4.18, 7.57], [5.44, 3.13, 9.0], [5.44, 5.23, 10.44], [7.26, 4.19, 13.45], [5.44, 3.14, 14.88], [5.44, 5.24, 16.32], [7.26, 4.19, 19.33], [5.44, 3.14, 20.77], [5.44, 5.24, 22.2], [7.26, 4.21, 25.2], [5.44, 3.16, 26.58], [5.43, 5.24, 28.1], [5.44, 7.33, 7.57], [3.62, 6.27, 9.0], [3.63, 8.38, 10.44], [5.44, 7.33, 13.45], [3.63, 6.29, 14.88], [3.63, 8.38, 16.32], [5.44, 7.33, 19.33], [3.63, 6.29, 20.77], [3.63, 8.38, 22.2], [5.44, 7.35, 25.21], [3.61, 6.3, 26.61], [3.61, 8.42, 28.1], [5.5, 4.27, 48.43], [2.61, 5.74, 47.81], [1.85, 2.17, 47.9], [9.11, 1.66, 47.78], [7.77, 3.96, 47.79], [3.95, 3.35, 47.96], [0.6, 4.55, 47.91], [4.68, 6.92, 47.61], [-2.83, 5.72, 47.58], [-0.42, 3.99, 46.54], [1.91, 8.47, 46.24], [-0.19, 0.98, 45.05], [4.62, 6.9, 45.03], [0.84, 6.29, 45.06], [2.21, 3.93, 45.07], [-1.47, 3.4, 45.14], [5.88, 4.47, 45.05], [1.85, 2.16, 44.94], [2.57, 5.71, 45.11], [2.19, 8.66, 43.62], [-0.5, 3.93, 43.71], [2.5, 5.68, 42.26], [-0.89, 6.86, 42.26], [8.97, 1.55, 42.26], [7.62, 3.91, 42.26], [3.86, 3.38, 42.26], [0.48, 4.44, 42.26], [4.54, 6.85, 42.26], [-2.92, 5.68, 42.26], [-0.56, 3.91, 40.87], [4.89, 3.91, 40.86], [-0.22, 0.97, 39.46], [4.55, 6.86, 39.46], [0.81, 6.27, 39.46], [2.18, 3.91, 39.46], [-1.59, 3.38, 39.46], [5.92, 4.44, 39.46], [1.82, 2.14, 39.46], [2.52, 5.68, 39.47], [4.88, 3.91, 38.07], [-0.56, 3.91, 38.06], [2.5, 5.68, 36.67], [1.83, 2.15, 36.67], [8.97, 1.55, 36.67], [7.62, 3.91, 36.67], [3.86, 3.38, 36.67], [0.48, 4.44, 36.67], [4.54, 6.85, 36.67], [-2.92, 5.68, 36.67], [-0.5, 3.93, 35.22], [4.88, 3.93, 35.27], [-0.19, 0.99, 33.87], [4.6, 6.89, 33.91], [0.82, 6.28, 33.84], [2.17, 3.92, 33.83], [-1.51, 3.39, 33.81], [5.88, 4.47, 33.86], [1.84, 2.16, 34.07], [2.54, 5.7, 33.76], [4.78, 3.81, 32.54], [-0.41, 3.97, 32.44], [2.54, 5.71, 31.12], [1.78, 2.15, 30.74], [9.01, 1.51, 31.14], [7.62, 3.93, 31.14], [3.95, 3.34, 30.98], [0.59, 4.43, 31.05], [4.64, 6.87, 31.35], [-2.87, 5.68, 31.37], [5.3, 4.37, 30.11], [2.78, 8.99, 48.43], [5.33, 1.03, 47.81], [-0.87, 6.89, 47.9], [6.39, 6.38, 47.78], [5.05, 8.67, 47.79], [1.23, 8.07, 47.96], [-2.12, 9.26, 47.91], [7.4, 2.2, 47.61], [-0.11, 1.01, 47.58], [-3.15, 8.7, 46.54], [4.63, 3.76, 46.24], [-2.91, 5.69, 45.05], [7.34, 2.18, 45.03], [3.56, 1.57, 45.06], [-0.52, 8.65, 45.07], [-4.2, 8.11, 45.14], [3.16, 9.19, 45.05], [-0.87, 6.87, 44.94], [5.29, 1.0, 45.11], [4.92, 3.94, 43.62], [-3.22, 8.65, 43.71], [5.23, 0.97, 42.26], [1.83, 2.15, 42.26], [6.25, 6.27, 42.26], [4.9, 8.63, 42.26], [1.13, 8.1, 42.26], [-2.24, 9.16, 42.26], [7.26, 2.14, 42.26], [-0.2, 0.97, 42.26], [-3.29, 8.63, 40.87], [2.17, 8.63, 40.86], [-2.94, 5.68, 39.46], [7.27, 2.15, 39.46], [3.53, 1.55, 39.46], [-0.55, 8.63, 39.46], [-4.31, 8.1, 39.46], [3.2, 9.16, 39.46], [-0.91, 6.85, 39.46], [5.24, 0.97, 39.47], [2.16, 8.63, 38.07], [-3.28, 8.63, 38.06], [5.23, 0.97, 36.67], [-0.89, 6.86, 36.67], [6.25, 6.27, 36.67], [4.9, 8.63, 36.67], [1.13, 8.1, 36.67], [-2.24, 9.16, 36.67], [7.26, 2.14, 36.67], [-0.2, 0.97, 36.67], [-3.21, 8.66, 35.2], [2.16, 8.64, 35.27], [-2.9, 5.68, 33.87], [7.29, 2.15, 33.88], [3.54, 1.55, 33.86], [-0.56, 8.64, 33.85], [-4.2, 8.12, 33.78], [3.15, 9.19, 33.86], [-0.87, 6.87, 34.06], [5.25, 0.99, 33.98], [2.03, 8.58, 32.53], [-3.07, 8.73, 32.46], [5.33, 1.04, 30.67], [-0.95, 6.89, 30.75], [6.34, 6.31, 31.17], [4.98, 8.63, 31.17], [1.22, 8.07, 30.97], [-2.05, 9.24, 31.08], [7.33, 2.15, 31.35], [-0.16, 0.97, 31.36], [2.77, 8.74, 30.09]], "largest_force_eV_per_A": 0.027}, "notes_on_the_results": {"warnings": ["SrCu₂O₂'s bare levels, and so the dipole, are those of its partly filled plane, and may be far from a real surface's. So may the line-up, where the crystals hardly bond.", "The joined cell has next to no gap in r²SCAN, so the offsets depend on how the states there are filled."]}, "run_times": ["structure search with the learned potential PET-MAD and D3 (248 atoms): 417 s on 16 vCPUs (Intel Xeon).", "r²SCAN+rVV10 potentials and edges of a bulk crystal in our DFT code, 2 runs (3 to 10 atoms): 5 to 8 s each on 16 vCPUs (AMD EPYC, Intel Xeon).", "HSE06 band edges of a bulk crystal in our DFT code, 2 runs (3 to 10 atoms): 8 to 11 s each on 16 vCPUs (AMD EPYC).", "r²SCAN+rVV10 relaxation of a slab in our DFT code, 3 runs (108 to 248 atoms): 42 to 1,718 s each on 16 vCPUs (AMD EPYC, Intel Xeon).", "r²SCAN+rVV10 single point of a slab in our DFT code, 3 runs (108 to 248 atoms): 36 to 449 s each on 16 vCPUs (AMD EPYC)."]}